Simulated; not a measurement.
{"film": "amorphous In–Ga–Zn oxide (In:Ga:Zn = 1:3:6)", "defect": "an oxygen vacancy", "series": "Oxygen vacancies in amorphous In–Ga–Zn oxide (In:Ga:Zn = 1:3:6), from site to site", "method": "Plane-wave PAW DFT in our DFT code, at the one k-point (¼, ¼, ¼) and at the film's own fixed lattice. r²SCAN found the structures, with the middle of a smooth cutoff at 330 eV in the searches and then at 540 eV. HSE06, DD-PBE0 and HISS are single points at those structures, at 510 eV. DD-PBE0 has 1/ε∞ = 0.288 of exact exchange, by the film's calculated ε∞, and HISS is a double range-separated hybrid. An even number of electrons was relaxed without spin, and then tested for a lower magnetic state in r²SCAN, but in the hybrids only at saddles with a narrow gap. \"HSE06, relaxed\" is no single point, but has each structure converged again in HSE06. At each charge DFT relaxed starting structures about the site, and for a full shell that stayed there a learned potential proposed more. The lowest form at the site was taken, which needn't be the lowest in the cell. Where hops were searched, it then settled, step by step, into any lower minimum that it reaches with its electrons kept, either over less than 0.2 eV or, if that minimum is no hop away, by a way no higher than its lowest hop. Values are for the settled form unless they say otherwise. A vacancy lies at that O site of the perfect film which is left over when all O are matched to those by the least movement, so it can move while trapped electrons stay on some of the same metals. An ionised one often settles at another site, and its main level then includes that move. Annealing, which wasn't done, would let an ionised one find lower sites and the glass close up further about it, and so raise its levels. A hop moves an O or H by over 1.5 Å to another site, or changes what an H is bonded to. It keeps any trapped electrons at every minimum and saddle on its way, and in r²SCAN has a barrier back of at least 0.15 eV. Its barrier is r²SCAN's highest saddle over the start, with no zero-point energy or correction for images. Where it has several, those within 0.1 eV of that one were tested too, and some lower ones, as where its prefactor is large. Its rate adds the waiting time over any of them that lengthens the wait by a quarter or more in some method. An untested one may still be the slowest. A rate is along that one way, and counts no time in any minimum but the start. A hop's end may fall further. A single hop may be undone, so these aren't the activation energies of diffusion. Climbing-image nudged elastic bands (NEBs) ran towards the likeliest neighbouring minima. A saddle was sought at each hump, and any that converged was relaxed down both sides, until saddles, or NEBs with no hump, joined the two ends, or a few rounds had run. The lowest hops found are given, with each sort of end in turn. Rates are from harmonic transition-state theory with quantum modes and no thermal expansion, times Skodje and Truhlar's tunnelling factor for a parabolic barrier. A prefactor is one saddle's rate divided by exp(−barrier/kT), so it includes the zero-point energy, which the barrier leaves out. Every method's rate has r²SCAN's prefactor, in which any other mode within 15 cm⁻¹ of zero counts as 15. The modes are the whole cell's, at the lower cutoff. Structures and charges are r²SCAN's. In, Ga and Zn count as bonded to O within 2.65, 2.35 and 2.5 Å, and to H within 2.45, 2.2 and 2.25. A bond to O is broken or made if it passes that by 0.15 Å on both sides. Coordinates are in Å from the O, the vacant site, the H or the middle of two H.", "film's_making": "The film is modelled by 8 cubic, periodic and stoichiometric cells of 154 atoms, with no surface and no hydrogen of their own. A learned potential cooled each from a melt, at 10 K/ps from 1,900 to 700 K, at no pressure. r²SCAN relaxed the cells to zero pressure, though a cube keeps a shear stress of about 1 GPa, and aged them: it put a vacancy (neutral, and +2) or a proton at each O, or a hydride beside each metal atom, relaxed, undid that and relaxed again, and kept any form that was over 0.04 eV lower with no O–O or metal–metal bond. A wider search can still find lower ones. A sputtered or ALD film isn't made so, and its structure may differ.", "known_errors": "At 34 sites r²SCAN's search was repeated with twice the effort and another seed. Of their 50 lowest barriers, 37 stayed within 0.05 eV. The rest moved by a median of 24%, and three several-fold, mostly as the defect began in another form. At the full cutoff and with opposite finite differences, 12 hops' r²SCAN prefactors moved by 0.08 of a decade (root mean square; 20%), but the harmonic approximation itself wasn't tested. Converged again in cells eight times as large, in r²SCAN at the lower cutoff, 61 barriers moved by 0.10 eV (root mean square; 12% of their mean), and most where the defect rearranges the film widely. Nine more had saddles whose filled level lay over r²SCAN's conduction edge or within 0.3 eV of it, and at least four of those ionised. Even with their electrons kept at the defect, the nine fell by 25% on average (17% in HSE06 at those structures), and two by over 75%. At the same structures, 31 r²SCAN barriers differed in VASP by 0.05 eV (root mean square; 6%). Against the RPA at the same structures, 36 barriers of defects with H were on average 12% lower in r²SCAN, and 7 to 8% in HSE06 and DD-PBE0, while HISS's scattered by 12%. For 24 of bare vacancies, the root mean square difference was 5% in HSE06 and DD-PBE0, 10% in r²SCAN and 14% in HISS. ", "lab_check": "We found no measured barrier or rate that is known to be this defect's, so these values are unchecked. Models of films' anneals and transistors' drift that were built on like calculations have missed their tests against measurements.", "cell": {"atoms": "In7 Ga21 Zn42 O84", "side_Å": 12.59, "film's_density_g/cm³": 5.44}, "site": "cell 7, site 91 (Zn4), an O that was chosen at random, apart from its cell's others", "charges": [{"charge": "+2", "start": {"vacant_O_site_in_the_perfect_film": {"its_metals_(and_how_many_O_each_has)": "Zn at 1.93 Å (4 O), Zn at 1.98 Å (4 O), Zn at 2.00 Å (4 O), Zn at 2.11 Å (4 O)", "Bader_charge_e": -1.26, "electron's_potential_energy_over_the_mean_at_O_eV": -0.01}}, "search": "12 relaxations at neighbouring places, 12 NEBs and 14 saddles", "hops": [{"hop": "the vacancy moves", "saddles_on_the_way": 1, "film's_change": {"furthest_move": "O by 2.38 Å", "move_over_0.5_Å": "2 O and 2 Zn", "bonds_broken": "1 In–O and 3 Zn–O", "bonds_made": "2 Zn–O"}, "saddle": {"its_unstable_mode_moves_most": "O", "moving_O's_metals": "Zn at 1.94 Å (4 O), Zn at 2.01 Å (4 O), In at 2.34 Å (6 O)", "atoms_within_3.5_Å_of_the_moving_O_xyz": "O 0.00 0.00 0.00; Zn 0.64 -1.46 -1.11; Zn -1.52 1.16 0.63; In 0.78 1.52 -1.60; Zn 0.87 -1.30 1.96; O 2.14 -0.22 -1.55; O -0.36 1.79 2.12; O -2.86 -0.09 0.12; O 2.08 2.10 0.15; Ga 1.46 1.83 1.86; O 2.24 0.06 1.99; Zn 3.00 0.27 0.19; O -0.68 -1.54 -2.54; Zn -2.08 0.23 -2.55", "imaginary_wavenumber_cm⁻¹": 128}, "end": {"metals_about_the_emptied_site": "InZn3"}, "end_over_the_start_eV": {"r²SCAN": -0.46, "HSE06": -0.44, "DD-PBE0": -0.4, "HISS": -0.35, "HSE06, relaxed": -0.44}, "barrier_eV": {"r²SCAN": 0.5, "HSE06": 0.6, "DD-PBE0": 0.64, "HISS": 0.76, "HSE06, relaxed": 0.6}, "barrier's_range_across_methods": {"eV": 0.26, "percent_of_their_mean": 42}, "zero-point_change_eV": -0.06, "rates": {"100 °C": {"prefactor_THz": 25.0, "log10_of_the_rate_per_second": {"r²SCAN": 6.7, "HSE06": 5.4, "DD-PBE0": 4.8, "HISS": 3.1, "HSE06, relaxed": 5.3}, "range_in_decades": 3.5}, "250 °C": {"prefactor_THz": 20.0, "log10_of_the_rate_per_second": {"r²SCAN": 8.5, "HSE06": 7.6, "DD-PBE0": 7.2, "HISS": 6.0, "HSE06, relaxed": 7.5}, "range_in_decades": 2.5}, "400 °C": {"prefactor_THz": 18.0, "log10_of_the_rate_per_second": {"r²SCAN": 9.5, "HSE06": 8.8, "DD-PBE0": 8.5, "HISS": 7.5, "HSE06, relaxed": 8.8}, "range_in_decades": 2.0}}}, {"hop": "the vacancy moves", "saddles_on_the_way": 1, "film's_change": {"furthest_move": "O by 3.44 Å", "move_over_0.5_Å": "2 O and 4 Zn", "bonds_broken": "1 Ga–O and 5 Zn–O", "bonds_made": "6 Zn–O"}, "saddle": {"its_unstable_mode_moves_most": "O", "moving_O's_metals": "Zn at 1.85 Å (3 O), Ga at 1.90 Å (5 O), Zn at 2.16 Å (5 O), Zn at 2.36 Å (4 O)", "atoms_within_3.5_Å_of_the_moving_O_xyz": "O 0.00 0.00 0.00; Zn 1.24 -1.00 0.95; Ga -1.48 0.91 -0.77; Zn 0.99 1.90 0.26; Zn -0.36 -1.59 -1.71; O -0.19 2.24 -1.26; O -2.55 0.24 0.90; O -1.74 -0.31 -2.16; O 2.72 0.24 0.89; O 2.18 0.29 -2.01; O 0.98 -2.82 1.00; Zn 1.26 2.02 -2.53", "imaginary_wavenumber_cm⁻¹": 148}, "end": {"metals_about_the_emptied_site": "GaZn3"}, "end_over_the_start_eV": {"r²SCAN": -1.44, "HSE06": -1.53, "DD-PBE0": -1.54, "HISS": -1.65, "HSE06, relaxed": -1.53}, "barrier_eV": {"r²SCAN": 0.7, "HSE06": 0.74, "DD-PBE0": 0.75, "HISS": 0.75, "HSE06, relaxed": 0.74}, "barrier's_range_across_methods": {"eV": 0.05, "percent_of_their_mean": 7}, "zero-point_change_eV": -0.03, "rates": {"100 °C": {"prefactor_THz": 91.0, "log10_of_the_rate_per_second": {"r²SCAN": 4.5, "HSE06": 4.0, "DD-PBE0": 3.8, "HISS": 3.8, "HSE06, relaxed": 4.0}, "range_in_decades": 0.7}, "250 °C": {"prefactor_THz": 86.0, "log10_of_the_rate_per_second": {"r²SCAN": 7.2, "HSE06": 6.8, "DD-PBE0": 6.7, "HISS": 6.7, "HSE06, relaxed": 6.8}, "range_in_decades": 0.5}, "400 °C": {"prefactor_THz": 85.0, "log10_of_the_rate_per_second": {"r²SCAN": 8.7, "HSE06": 8.4, "DD-PBE0": 8.3, "HISS": 8.3, "HSE06, relaxed": 8.4}, "range_in_decades": 0.4}}}, {"hop": "the vacancy moves", "saddles_on_the_way": 1, "at_the_highest": "a rearrangement on the way", "film's_change": {"furthest_move": "O by 2.69 Å", "move_over_0.5_Å": "4 O, 5 Zn and 1 Ga", "bonds_broken": "1 In–O, 1 Ga–O and 3 Zn–O", "bonds_made": "2 In–O, 1 Ga–O and 3 Zn–O"}, "saddle": {"its_unstable_mode_moves_most": "O", "moving_O's_metals": "Zn at 1.89 Å (3 O), Zn at 1.90 Å (4 O), Zn at 1.94 Å (4 O)", "atoms_within_3.5_Å_of_the_moving_O_xyz": "O 0.00 0.00 0.00; Zn -0.11 -1.68 -0.86; Zn 0.05 1.35 -1.33; Zn 0.64 0.80 1.65; O 1.98 -0.46 2.16; Zn -3.03 0.48 0.41; O -1.22 -1.68 -2.34; O -0.87 1.11 -3.02; O 1.81 2.20 -1.81; Zn 2.99 -1.33 0.92; O -0.84 3.12 -1.13", "imaginary_wavenumber_cm⁻¹": 57}, "end": {"metals_about_the_emptied_site": "GaZn2"}, "end_over_the_start_eV": {"r²SCAN": 0.44, "HSE06": 0.44, "DD-PBE0": 0.45, "HISS": 0.43, "HSE06, relaxed": 0.43}, "barrier_eV": {"r²SCAN": 0.74, "HSE06": 0.75, "DD-PBE0": 0.76, "HISS": 0.79, "HSE06, relaxed": 0.74}, "barrier's_range_across_methods": {"eV": 0.05, "percent_of_their_mean": 6}, "zero-point_change_eV": -0.03, "rates": {"100 °C": {"prefactor_THz": 43.0, "log10_of_the_rate_per_second": {"r²SCAN": 3.6, "HSE06": 3.6, "DD-PBE0": 3.3, "HISS": 3.0, "HSE06, relaxed": 3.7}, "range_in_decades": 0.6}, "250 °C": {"prefactor_THz": 43.0, "log10_of_the_rate_per_second": {"r²SCAN": 6.5, "HSE06": 6.4, "DD-PBE0": 6.3, "HISS": 6.1, "HSE06, relaxed": 6.5}, "range_in_decades": 0.5}, "400 °C": {"prefactor_THz": 43.0, "log10_of_the_rate_per_second": {"r²SCAN": 8.1, "HSE06": 8.0, "DD-PBE0": 7.9, "HISS": 7.7, "HSE06, relaxed": 8.1}, "range_in_decades": 0.4}}}]}, {"charge": "0", "start": {"vacant_O_site_in_the_perfect_film": {"its_metals_(and_how_many_O_each_has)": "Zn at 1.93 Å (4 O), Zn at 1.98 Å (4 O), Zn at 2.00 Å (4 O), Zn at 2.11 Å (4 O)", "Bader_charge_e": -1.26, "electron's_potential_energy_over_the_mean_at_O_eV": -0.01}, "trapped_electrons": {"of_the_highest_filled_level": "Zn with 3 O has 17% (and gains 0.52 e), Zn with 3 O has 16% (and gains 0.43 e), Zn with 3 O has 11% (and gains 0.27 e)", "closest_of_those_metals": "Zn–Zn at 2.57 Å, against 3.06 in the perfect film"}}, "search": "13 relaxations at neighbouring places, 10 NEBs and 10 saddles", "ionising": "It can give electrons to the conduction band. In r²SCAN the lowest such way found has its top 1.42 eV over the start. That is only an upper bound, and has no rate, since the band lies well over its true edge at this k-point. That way is lower than any hop that was found at this charge, so in r²SCAN it would probably ionise first.", "hops": [{"hop": "the vacancy moves", "saddles_on_the_way": 1, "film's_change": {"furthest_move": "O by 2.75 Å", "move_over_0.5_Å": "1 O and 2 Zn", "bonds_broken": "1 In–O and 1 Zn–O", "bonds_made": "3 Zn–O"}, "saddle": {"its_unstable_mode_moves_most": "O", "moving_O's_metals": "Zn at 1.90 Å (3 O), Zn at 2.00 Å (4 O), Zn at 2.03 Å (4 O), In at 2.62 Å (5 O)", "atoms_within_3.5_Å_of_the_moving_O_xyz": "O 0.00 0.00 0.00; Zn 0.13 1.66 0.92; Zn 1.90 -0.22 -0.55; Zn -0.50 -0.80 -1.80; O 1.10 0.32 -2.36; In 0.89 -0.79 2.34; O 2.01 -2.25 -0.63; Zn -0.27 1.96 -2.46; O -1.05 2.07 2.37; O -0.85 -2.08 2.57; O -0.46 -2.77 -2.04", "imaginary_wavenumber_cm⁻¹": 139}, "end": {"trapped_electrons": {"of_the_highest_filled_level": "In with 4 O has 13% (and gains 0.54 e), Zn with 3 O has 13% (and gains 0.36 e), Zn with 3 O has 13% (and gains 0.34 e)", "closest_of_those_metals": "Zn–Zn at 2.72 Å, against 3.22 in the perfect film"}, "metals_about_the_emptied_site": "InZn2"}, "end_over_the_start_eV": {"r²SCAN": -0.58, "HSE06": -0.61, "DD-PBE0": -0.6, "HISS": -0.57, "HSE06, relaxed": -0.6}, "barrier_eV": {"r²SCAN": 1.63, "HSE06": 1.88, "DD-PBE0": 2.04, "HISS": 2.44, "HSE06, relaxed": 1.91}, "barrier's_range_across_methods": {"eV": 0.81, "percent_of_their_mean": 41}, "zero-point_change_eV": -0.1, "rates": {"100 °C": {"prefactor_THz": 1900.0, "log10_of_the_rate_per_second": {"DD-PBE0": -12.3, "HISS": -17.7}, "range_in_decades": 5.3}, "250 °C": {"prefactor_THz": 1300.0, "log10_of_the_rate_per_second": {"DD-PBE0": -4.6, "HISS": -8.4}, "range_in_decades": 3.8}, "400 °C": {"prefactor_THz": 1100.0, "log10_of_the_rate_per_second": {"DD-PBE0": -0.3, "HISS": -3.2}, "range_in_decades": 2.9}}, "notes": ["At the saddle, in r²SCAN, HSE06 and relaxed HSE06, the highest filled level lies over the conduction edge or within 0.3 eV of it, so in a larger cell the band may take its electrons.", "Its prefactor is unusually large, as the modes are much softer at the saddle. The harmonic rate may be too high."]}]}], "note_on_the_runs": "A run of rough relaxations has up to four, with the time of all and the steps of the longest.", "run_times": ["rough r²SCAN relaxations of a search, in our DFT code, 7 runs (153 atoms): 118 to 506 s each on 8 vCPUs (AMD EPYC).", "rough r²SCAN bands, with their saddles and descents, in our DFT code, 22 runs (153 atoms): 124 to 1,497 s each on 8 vCPUs (AMD EPYC).", "r²SCAN saddle search and single point, in our DFT code, 5 runs (153 atoms): 208 to 381 s each on 8 vCPUs (AMD EPYC).", "single points in HSE06, DD-PBE0, HISS, with the search for lower states, in our DFT code, 8 runs (153 atoms): 34 to 106 s each on one H200.", "HSE06 saddle search and single point, in our DFT code, 4 runs (153 atoms): 25 to 39 s each on one H200.", "r²SCAN relaxation and single point, in our DFT code, 4 runs (153 atoms): 177 to 239 s each on 8 vCPUs (AMD EPYC).", "HSE06 relaxation and single point, in our DFT code, 4 runs (153 atoms): 18 to 28 s each on one H200.", "the whole cell's rough r²SCAN force constants, by finite differences, in our DFT code, 6 runs (153 atoms): 132 to 171 s each on one H200."]}